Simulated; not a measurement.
{"formula": "RbMgAlH6", "space_group": "Imma", "property": "orbital make-up of the electronic states", "method": {"name": "r²SCAN, with Löwdin's projections of the states", "program": "our DFT code", "known_error": "In our tests on 61 crystals, our DFT code and VASP agreed within 0.05 eV on a centre and 1 point on a share nine times in ten, but another choice of orbitals often changes a share by 10 to 60% of itself, and typically moves a centre by 0.1 eV, or by 0.3 for an early metal's d and 0.7 for a metal's p."}, "notes": ["Our DFT code projects the states on free atoms' orbitals, made orthogonal by Löwdin's method, and our own script averages over energy, so counts and shares are approximate.", "A shell's centre is the mean energy of the middle 80% of its filled states, over all its element's atoms, and its marks are the means around their 10% and 90% points. Its count includes its share of the bonds, so a formally empty shell has one too.", "Energies are from the valence-band top, and states are counted down to −12 eV, or −17 for Rb 4p and Al 3p. A shell may have gaps between its marks, so its centre is a mean and needn't be a level. Weight in a distant band can pull a mark far out, and the centre too.", "The shares of the highest filled and the lowest empty state are means over any states that are degenerate with them. Those within 0.3 eV can differ, since a flatter band nearby can outweigh that state.", "These states are calculated without spin–orbit coupling, which would split Rb 4p.", "The remaining notes are on the crystal's structure and ground state.", "The gap in r²SCAN is typically 20 to 30% too narrow, by our tests."], "caution": "Some of these results are doubtful; see the notes after them.", "structure": {"cell": {"a": 6.675, "b": 6.893, "c": 9.497}, "sites": [["Rb", "4e", 0, 0.25, 0.6119], ["Mg", "4a", 0, 0, 0], ["Al", "4c", 0.25, 0.25, 0.25], ["H", "4e", 0, 0.25, 0.2994], ["H", "4e", 0, 0.25, 0.9135], ["H", "16j", 0.2159, 0.0721, 0.1261]], "relaxed_in": "r²SCAN", "starting_structure": "a guess, made by putting other elements into another crystal's structure, and relaxing or resizing it with learned potentials"}, "values": {"filled_shells": {"Rb 4p": {"electrons_per_atom": 6.0, "centre_eV": -10.69, "lower_mark_eV": -10.9, "upper_mark_eV": -10.6}, "Al 3p": {"electrons_per_atom": 2.0, "centre_eV": -3.41, "lower_mark_eV": -5.6, "upper_mark_eV": -1.9}, "H 1s": {"electrons_per_atom": 1.4, "centre_eV": -2.55, "lower_mark_eV": -6.0, "upper_mark_eV": -0.6}}, "shares_within_0.3_eV_of_the_valence_band_top_percent": {"H 1s": 96, "Al 3p": 1, "the rest": 3}, "shares_within_0.3_eV_of_the_conduction_band_bottom_percent": {"H 1s": 2, "the rest": 97}, "shares_of_the_highest_filled_state_percent": {"H 1s": 98, "the rest": 2}, "shares_of_the_lowest_empty_state_percent": {"H 1s": 1, "the rest": 99}}, "ground_state": {"method": "r²SCAN", "program": "our DFT code", "energy_above_hull_meV_per_atom": 0, "magnetic_order": "none"}, "notes_on_the_results": {"notes": ["The highest energy at which Rb 4p holds most of the states is −10.50 eV, and the next band begins 2.55 eV above that.", "The rest of the states lies in shells that aren't named, such as most elements' outer s, or in no orbital, as between the atoms. At the conduction-band bottom it is so large that the named shells are a poor description. Most metals' empty p shells aren't projected on, so their neighbours' counts and shares take in part of that weight."]}, "run_times": {"this_property": ["Our DFT code, r²SCAN single point with density of states (18 atoms, 5×5×5 k-mesh, 10×10×10 k-mesh for the density of states): 16 s on 16 vCPUs (Intel Xeon)."]}}